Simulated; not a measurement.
{"series": "Crystals of P and Pd", "what_changes": "the composition, and with it the structure", "about": "These values are gathered from the members' own records, and the series may have further members that aren't given here. A pair of members is compared in the methods that have both. The methods disagree on it if two put it in opposite orders, each by more than any stated margin, and it's otherwise too close to tell if one is within that margin. Signs are counted likewise. A percentage is null where the mean size is within the margin. Agreement between methods doesn't show that they're right.", "quantities": [{"quantity": "the static energy of formation from the elements, in eV an atom", "methods_and_checks": ["Plane-wave PAW DFT, with no Hubbard U or spin–orbit coupling. rev-vdW-DF2 made the structures, and the other functionals are single points on those. Each energy had a search for lower electronic states, and is extrapolated to no smearing. optB88-vdW is close kin to rev-vdW-DF2, so their agreement shows little, and RPBE has no dispersion, which leaves layered and molecular crystals strained or unbound. P is counted from black phosphorus. This sort of solid hasn't been checked against measurements here."], "members": [{"member": "PdP3 in Im-3 (204)", "rev-vdW-DF2": -0.277, "r²SCAN+rVV10": -0.293, "optB88-vdW": -0.249, "RPBE": -0.282}, {"member": "PdP2 in C2/c (15)", "rev-vdW-DF2": -0.45, "r²SCAN+rVV10": -0.495, "optB88-vdW": -0.435, "RPBE": -0.454}, {"member": "Pd7P3 in R-3 (148)", "rev-vdW-DF2": -0.461, "r²SCAN+rVV10": -0.505, "optB88-vdW": -0.421, "RPBE": -0.476}, {"member": "Pd3P in Pnma (62)", "rev-vdW-DF2": -0.466, "r²SCAN+rVV10": -0.511, "optB88-vdW": -0.427, "RPBE": -0.486}, {"member": "Pd6P in P2_1/c (14)", "rev-vdW-DF2": -0.299, "r²SCAN+rVV10": -0.325, "optB88-vdW": -0.28, "RPBE": -0.322}, {"member": "Pd15P2 in R-3 (148)", "rev-vdW-DF2": -0.245, "r²SCAN+rVV10": -0.266, "optB88-vdW": -0.231, "RPBE": -0.261}], "agreement": {"margin": 0.01, "all methods": {"on_each_member's_sign": {"agree": 6, "disagree": 0}, "on_each_pair's_order": {"agree": 12, "disagree": 1, "too_close_to_tell": 2}}, "r²SCAN+rVV10 against rev-vdW-DF2": {"on_each_member's_sign": {"agree": 6, "disagree": 0}, "on_each_pair's_order": {"agree": 13, "disagree": 0, "too_close_to_tell": 2}, "mean_difference": -0.0328, "mean_absolute_difference_as_percent_of_the_mean_size": 9.0, "mean_absolute_difference_in_changes_between_members_as_percent_of_their_mean_size": 13.0}, "optB88-vdW against rev-vdW-DF2": {"on_each_member's_sign": {"agree": 6, "disagree": 0}, "on_each_pair's_order": {"agree": 12, "disagree": 1, "too_close_to_tell": 2}, "mean_difference": 0.0258, "mean_absolute_difference_as_percent_of_the_mean_size": 7.1, "mean_absolute_difference_in_changes_between_members_as_percent_of_their_mean_size": 11.7}, "RPBE against rev-vdW-DF2": {"on_each_member's_sign": {"agree": 6, "disagree": 0}, "on_each_pair's_order": {"agree": 14, "disagree": 0, "too_close_to_tell": 1}, "mean_difference": -0.0138, "mean_absolute_difference_as_percent_of_the_mean_size": 3.8, "mean_absolute_difference_in_changes_between_members_as_percent_of_their_mean_size": 7.8}}}]}